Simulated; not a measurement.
{"formula": "Ta10Ga6C", "space_group": "P-31m", "property": "Bader charges", "method": {"name": "r²SCAN, with Bader's analysis of the density", "program": "our DFT code", "known_error": "In our tests on over 100 crystals, our DFT code's and VASP's mean charges of an element differed by 0.01 e in the median, and by about 0.3 e at most, in perchlorates, where our DFT code's match a calculation with all the electrons."}, "notes": ["Sites are numbered by element in the order of the structure's list, and are given only where an element's atoms differ by 0.05 e or more.", "A Bader charge is not an oxidation state: in a salt it's usually smaller, and in an alloy it also counts how the atoms share the space.", "Our own script averages the atoms' charges, and gives any maximum of the density on a bond between two like atoms of a non-metal or metalloid to those atoms.", "Electrons between the atoms, as in an electride, count as an atom's unless the density has a maximum there.", "The values leave out spin–orbit coupling."], "structure": {"cell": {"a": 7.682, "c": 5.259}, "sites": [["Ta", "2c", "1/3", "2/3", 0], ["Ta", "2d", "1/3", "2/3", 0.5], ["Ta", "6k", 0.2366, 0, 0.2494], ["Ga", "6k", 0.4013, 0, 0.7465], ["C", "1a", 0, 0, 0]], "relaxed_in": "r²SCAN", "starting_structure": "a guess, made by putting other elements into another crystal's structure, and relaxing or resizing it with learned potentials"}, "values": {"mean_charges_e": {"Ta": 0.85, "Ga": -1.07, "C": -2.02}, "charges_of_unlike_sites_e": {"Ta1": 0.66, "Ta2": 0.63, "Ta3": 0.98}, "mean_basin_volumes_Å3": {"Ta": 15.6, "Ga": 16.8, "C": 11.8}}, "ground_state": {"method": "r²SCAN", "program": "our DFT code", "energy_above_hull_meV_per_atom": 0, "magnetic_order": "none"}, "run_times": {"this_property": ["Our DFT code, r²SCAN single point with Bader charges (17 atoms, 490 k-points): 23 s on 16 vCPUs (AMD EPYC)."]}}